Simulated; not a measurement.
{"reaction": "Hf(N(CH3)2)4 + (CH3)3CNH2 → Hf((CH3)3CNH)(N(CH3)2)3 + HN(CH3)2", "what": "Protolysis in the gas: the (CH3)3CNH of (CH3)3CNH2 takes the place of N(CH3)2 on Hf, and that leaves with its H.", "about": "One reaction of two uncharged molecules in the gas. The first is a precursor for atomic layer or chemical vapour deposition, a fragment of one or the product of its earlier exchanges, and the other a co-reactant, etchant, by-product or radical that it may meet. Such reactions run where doses overlap, and are only analogues of those on a surface. The reaction was listed by rule, so the same pair may react faster in another way, and its molecules may never have been made. Each is taken as a monomer, though some, such as BH3 and many of Al's, dimerise. Formulas show which atoms are joined, and no multiple bonds.", "method": {"program": "PySCF 2.15.1, in Gaussian basis sets with density fitting. Elements beyond Kr have scalar-relativistic core potentials, and lighter ones no relativity.", "search": "The learned potential OrbMol-v2 searched each molecule's shapes, conformers and spins. It sought the path from random guesses with the bonds half made, and by drawing the free molecules together, and followed each saddle down on both sides. Isomers of one complex are taken to interconvert freely.", "structures": "The lowest few forms of each molecule and the lowest path's saddles were relaxed in ωB97X-D3(BJ), in def2-TZVP with def2-SVP on C and H. So were that path's intermediates, and the reactants' complex and the deepest one where the potential binds them by over 34 kJ/mol, in one whole spin. That functional also gave the harmonic vibrations (by finite differences), the dipoles, the Mayer bond orders and the Hirshfeld charges, whose free atoms are spherical, spin-restricted Hartree–Fock ones.", "energies": "Single points on those structures in def2-TZVPD, with no counterpoise correction. ωB97M-V is the main method, and each molecule has the spin that is lowest in it. Open shells are unrestricted, and so is a singlet saddle, pair's complex or molecule with a partly filled d shell, where ωB97X-D3(BJ) finds that lower. Those states were tested for stability only in that functional, from which the others start. The d⁰ molecules of Cr, Ru and Os were tested too, unless a doubt says otherwise, but are taken as open shells only where all four functionals prefer that by 8 kJ/mol or more, since exact exchange favours it. Other singlet molecules are restricted and untested. r²SCAN has no exact exchange, and usually puts barriers too low. Spin–orbit coupling is left out, but for the levels of free O, OH and halogen atoms, which are from separate first-order PBE0 runs in our DFT code.", "thermal_terms": "Ideal gases at 1 bar, of rigid rotors with unscaled harmonic vibrations, each in one conformer. The entropy of modes under about 100 cm⁻¹ is damped by Grimme's formula. All the methods share these terms.", "rates": "Transition-state theory from the free reactants over each saddle, with Eckart's tunnelling. That is in series with their meeting, as hard spheres 5 Å across, and with the products' parting, by detailed balance with such a meeting (or for a single product, with its falling apart at kT/h). They're forward rates, in the limit of high pressure, with any complex in a steady state. An error of 10 kJ/mol changes one eightfold at 300 °C. The shared entropies' error can be tenfold too, and isn't in the spread."}, "known_errors": ["Against measurements on small molecules, ωB97M-V missed three of our five marks. Its reaction enthalpies are off by 7 kJ/mol on average (8%) in 27 cases with no transition metal, which passed, and by 20 (24%) in 14 with one, which missed. Its 16 rates of abstraction are off threefold on average, which passed. Its 12 other rates are off twentyfold, and their changes between like cases by 106%, which missed. The worst are its only two of transition metals: Ti(NMe2)4 with NH3 is ten million times too slow, for no known reason, and Fe(CO)4 with H2, which changes spin, 20,000 times too fast. Its 20 activation energies are off by 7 kJ/mol (42%), which missed. In that order CCSD(T), which lacks that Ti case, is off by 6%, 16%, elevenfold, eightfold and 21%. Four more cases have no calculated rate. Nearly all the rates are of silanes and germanes, and none is of Mo, W, Ru, Rh or Ir, nor of an exchange between centres, a silylation, an addition to an oxo or a transfer of O.", "In 47 random cases with a rate, most of them small, a separate search from other random starts gave one over ten times higher in 1 (2%), by 300,000 times, and over ten times lower in 2.", "DFT refines only the potential's lowest saddle for a stage, unless that fails. "], "molecules": {"Hf(N(CH3)2)4": {"spin": "singlet", "reacting_bonds": ["Hf–N 2.05 Å, order 1.04"], "charges_e": ["Hf +0.70"], "dipole_D": 0.01, "symmetry_number": 2}, "(CH3)3CNH2": {"spin": "singlet", "reacting_bonds": ["H–N 1.02 Å, order 0.99"], "dipole_D": 1.29, "symmetry_number": 1}, "Hf((CH3)3CNH)(N(CH3)2)3": {"spin": "singlet", "reacting_bonds": ["Hf–N 2.06 Å, order 1.06"], "charges_e": ["Hf +0.69"], "dipole_D": 0.17, "symmetry_number": 1}, "HN(CH3)2": {"spin": "singlet", "reacting_bonds": ["H–N 1.01 Å, order 0.98"], "dipole_D": 1.07, "symmetry_number": 1}}, "reaction_enthalpy_at_298_K_kJ_mol": {"ωB97M-V": -4.3, "PW6B95-D3(BJ)": -5.2, "PBE0-D3(BJ)": -1.7, "r²SCAN-D4": -0.8, "range": "4.4 kJ/mol, of values near zero", "signs": "too near zero to tell"}, "of_which_zero_point_kJ_mol": 1.6, "reaction_entropy_at_298_K_J_mol_K": -7.2, "ωB97M-V_reaction_free_energy_at_1_bar_kJ_mol": {"100 °C": -1.5, "200 °C": -0.7, "300 °C": 0.2, "400 °C": 1.0}, "paths": [{"whole_spin": "singlet", "tries": 224, "path": "The lowest found. A lower one may exist.", "stages": [{"saddle_between": "the reactants' complex and the products' complex, by descents on the potential, whose saddle is like this one", "imaginary_mode_cm-1": "1297i", "enthalpy_over_the_free_reactants_at_298_K_kJ_mol": {"ωB97M-V": -0.4, "PW6B95-D3(BJ)": 6.0, "PBE0-D3(BJ)": -2.6, "r²SCAN-D4": -3.1, "range": "9.1 kJ/mol, of values near zero", "signs": "differ"}, "of_which_zero_point_kJ_mol": -2.5, "entropy_at_298_K_J_mol_K": -206.2, "parting": ["Hf–N 2.29 Å, order 0.57", "H–N 1.31 Å, order 0.41"], "forming": ["Hf–N 2.32 Å, order 0.57", "H–N 1.29 Å, order 0.42"], "other_bonds_between_the_two": ["Hf–H 2.29 Å, order 0.14"], "charge_on_the_first_reactants_atoms_e": 0.02, "structure_Å": "Hf 0.00 0.00 0.00; C 1.20 1.18 2.38; H 1.14 0.08 2.48; H 2.27 1.45 2.49; H 0.66 1.62 3.24; N 0.66 1.62 1.10; C 0.78 3.05 0.97; H 1.83 3.39 1.02; H 0.24 3.59 1.78; H 0.36 3.40 0.02; C -1.87 2.38 -1.33; H -1.58 3.32 -0.81; H -2.38 2.66 -2.27; H -2.61 1.87 -0.69; N -0.73 1.51 -1.56; C 0.27 2.09 -2.44; H 1.06 1.35 -2.64; H -0.16 2.40 -3.41; H 0.76 2.98 -1.99; C 3.12 -0.37 -0.13; H 3.69 -0.86 0.68; H 3.04 0.70 0.11; H 3.71 -0.47 -1.06; N 1.80 -0.95 -0.28; C 1.85 -2.36 -0.60; H 0.84 -2.78 -0.69; H 2.38 -2.94 0.19; H 2.37 -2.55 -1.56; C -2.15 -0.11 2.12; H -2.19 0.91 1.69; H -3.17 -0.53 2.06; H -1.90 0.01 3.19; N -1.17 -0.92 1.41; C -1.03 -2.24 1.99; H -0.26 -2.81 1.45; H -1.98 -2.82 1.93; H -0.74 -2.20 3.05; C -3.28 -1.08 -1.43; H -3.46 -0.08 -1.84; H -3.07 -0.99 -0.35; H -4.21 -1.66 -1.55; C -2.11 -1.76 -2.14; C -2.40 -1.83 -3.65; H -1.56 -2.31 -4.18; H -3.31 -2.41 -3.86; H -2.53 -0.82 -4.06; C -1.93 -3.18 -1.59; H -1.07 -3.68 -2.07; H -2.82 -3.80 -1.76; H -1.74 -3.15 -0.50; N -0.90 -0.96 -1.91; H -1.01 0.34 -2.02; H -0.15 -1.31 -2.50"}], "lowest_complexes_found": [{"what": "the products' complex", "enthalpy_over_the_free_reactants_at_298_K_kJ_mol": {"ωB97M-V": -70.8, "PW6B95-D3(BJ)": -62.9, "PBE0-D3(BJ)": -58.9, "r²SCAN-D4": -59.3, "range": "11.9 kJ/mol, 19% of their mean size", "signs": "agree"}, "entropy_at_298_K_J_mol_K": -201.6, "parting": ["Hf–N 2.52 Å, order 0.27", "H–N 3.09 Å, order 0.00"], "forming": ["Hf–N 2.08 Å, order 1.02", "H–N 1.02 Å, order 0.94"], "charge_on_the_first_reactants_atoms_e": 0.09}, {"what": "the reactants' complex", "enthalpy_over_the_free_reactants_at_298_K_kJ_mol": {"ωB97M-V": -58.5, "PW6B95-D3(BJ)": -54.6, "PBE0-D3(BJ)": -51.3, "r²SCAN-D4": -50.7, "range": "7.8 kJ/mol, 15% of their mean size", "signs": "agree"}, "entropy_at_298_K_J_mol_K": -195.7, "parting": ["Hf–N 2.07 Å, order 1.00", "H–N 1.02 Å, order 0.94"], "forming": ["Hf–N 2.52 Å, order 0.26", "H–N 2.69 Å, order 0.00"], "charge_on_the_first_reactants_atoms_e": -0.2}]}], "rates": {"°C": [100, 200, 300, 400], "log10_rate_constant_cm3_per_molecule_and_s": {"ωB97M-V": [-16.9, -16.7, -16.6, -16.4], "PW6B95-D3(BJ)": [-17.6, -17.3, -17.1, -16.9], "PBE0-D3(BJ)": [-16.8, -16.6, -16.5, -16.3], "r²SCAN-D4": [-16.7, -16.6, -16.5, -16.3], "range": [0.9, 0.7, 0.6, 0.6]}, "ωB97M-V_log10_chance_per_collision": [-7.3, -7.2, -7.1, -7.0], "ωB97M-V_limited_at_300_°C_by": "a saddle", "ωB97M-V_tunnelling_factor_at_the_highest_saddle": [1.7, 1.5, 1.4, 1.3]}, "run_times": ["search over shapes, conformers and spins, with the learned potential OrbMol-v2, 2 runs (37 to 43 atoms): 169 to 238 s each on 16 vCPUs (AMD EPYC).", "ωB97X-D3(BJ) relaxations and vibrations, and single points in four functionals, in PySCF (37 atoms): 4,979 s on 16 vCPUs (Intel Xeon).", "search over shapes, conformers and spins, with the learned potential OrbMol-v2, 2 runs (10 to 16 atoms): 25 to 31 s each on 4 vCPUs (AMD EPYC).", "ωB97X-D3(BJ) relaxations and vibrations, and single points in four functionals, in PySCF, 2 runs (10 to 16 atoms): 95 to 340 s each on 4 vCPUs (AMD EPYC).", "ωB97X-D3(BJ) relaxations and vibrations, and single points in four functionals, in PySCF (43 atoms): 6,128 s on 32 vCPUs (AMD EPYC).", "search for a reaction's path, with the learned potential OrbMol-v2 (53 atoms): 1,959 s on 16 vCPUs (Intel Xeon).", "ωB97X-D3(BJ) saddle search and vibrations, and single points in four functionals, in PySCF (53 atoms): 17,430 s on 32 vCPUs (AMD EPYC).", "ωB97X-D3(BJ) relaxation of a complex, its vibrations, and single points in four functionals, in PySCF, 2 runs (53 atoms): 17,962 to 18,458 s each on 32 vCPUs (AMD EPYC, Intel Xeon).", "search for a reaction's path, with the learned potential OrbMol-v2 (53 atoms): 2,278 s on 32 vCPUs (AMD EPYC)."]}